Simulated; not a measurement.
{"formula": "Ba4InNbO8", "space_group": "Cmmm", "property": "orbital make-up of the electronic states", "method": {"name": "r²SCAN, with Löwdin's projections of the states", "program": "our DFT code", "known_error": "In our tests on 61 crystals, our DFT code and VASP agreed within 0.05 eV on a centre and 1 point on a share nine times in ten, but another choice of orbitals often changes a share by 10 to 60% of itself, and typically moves a centre by 0.1 eV, or by 0.3 for an early metal's d and 0.7 for a metal's p."}, "notes": ["Our DFT code projects the states on free atoms' orbitals, made orthogonal by Löwdin's method, and our own script averages over energy, so counts and shares are approximate.", "A shell's centre is the mean energy of the middle 80% of its filled states, over all its element's atoms, and its marks are the means around their 10% and 90% points. Its count includes its share of the bonds, so a formally empty shell has one too.", "What a shell has below the lowest energy that is counted, as in the 2s bands of N, O and F, is left out, so its count can be short.", "Energies are from the valence-band top, and states are counted down to −12 eV, or −17 for Ba 5p and In 5s. A shell may have gaps between its marks, so its centre is a mean and needn't be a level. Weight in a distant band can pull a mark far out, and the centre too.", "The shares of the highest filled and the lowest empty state are means over any states that are degenerate with them. Those within 0.3 eV can differ, since a flatter band nearby can outweigh that state.", "The rest of the states lies in shells that aren't named, such as most elements' outer s, or in no orbital, as between the atoms. Most metals' empty p shells aren't projected on, so their neighbours' counts and shares take in part of that weight.", "The empty d shell of Ba is projected on for the shares, and not for the counts.", "The d shell of Ba is wide enough to take in part of the neighbours' states, so its weight in the filled states can be too high.", "These states are calculated without spin–orbit coupling, which would split Ba 5p and In 5p.", "The remaining notes are on the crystal's structure and ground state.", "In a wide-gap oxide of Ti, V, Nb, Ta, Mo or W, the gap in r²SCAN is typically 0 to 15% below the measured edge of absorption, by our tests."], "structure": {"cell": {"a": 5.885, "b": 13.357, "c": 5.899}, "sites": [["Ba", "4i", 0, 0.3535, 0], ["Ba", "4j", 0, 0.1455, 0.5], ["In", "2a", 0, 0, 0], ["Nb", "2c", 0.5, 0, 0.5], ["O", "4i", 0, 0.161, 0], ["O", "4j", 0, 0.3482, 0.5], ["O", "8o", 0.261, 0, 0.2637]], "relaxed_in": "r²SCAN", "starting_structure": "a guess, made by putting other elements into another crystal's structure, and relaxing or resizing it with learned potentials"}, "values": {"filled_shells": {"Ba 5p": {"electrons_per_atom": 5.9, "centre_eV": -10.72, "lower_mark_eV": -11.1, "upper_mark_eV": -9.9}, "In 5s": {"electrons_per_atom": 0.6, "centre_eV": -4.94, "lower_mark_eV": -9.9, "upper_mark_eV": -2.2}, "In 5p": {"electrons_per_atom": 0.7, "centre_eV": -3.03, "lower_mark_eV": -7.1, "upper_mark_eV": -1.1}, "Nb 4d": {"electrons_per_atom": 2.6, "centre_eV": -3.36, "lower_mark_eV": -5.2, "upper_mark_eV": -2.5}, "O 2p": {"electrons_per_atom": 5.2, "centre_eV": -1.55, "lower_mark_eV": -3.8, "upper_mark_eV": -0.3}}, "shares_within_0.3_eV_of_the_valence_band_top_percent": {"O 2p": 91, "Ba 5d": 4, "the rest": 5}, "shares_within_0.3_eV_of_the_conduction_band_bottom_percent": {"Nb 4d": 53, "Ba 5d": 27, "O 2p": 16, "the rest": 4}, "shares_of_the_highest_filled_state_percent": {"O 2p": 91, "Ba 5d": 3, "the rest": 6}, "shares_of_the_lowest_empty_state_percent": {"Nb 4d": 45, "Ba 5d": 40, "O 2p": 13, "the rest": 2}}, "ground_state": {"method": "r²SCAN", "program": "our DFT code", "energy_above_hull_meV_per_atom": 0, "magnetic_order": "none"}, "notes_on_the_results": {"notes": ["The highest energy at which Ba 5p holds most of the states is −10.27 eV, and the next band begins 4.60 eV above that."]}, "run_times": {"this_property": ["Our DFT code, r²SCAN single point with density of states, 2 runs (14 atoms, 5×5×5 k-mesh, 1,210-point k-mesh for the density of states): 27 to 63 s each on 16 vCPUs.", "Of these, the runs added for the analysis of the shells (methods run: r²SCAN) used 17 vCPU-minutes.", "Of these, the runs added for the analysis of the band edges (methods run: r²SCAN) used 7.2 vCPU-minutes.", "A calculation may also rest on runs that weren't added for it."]}}